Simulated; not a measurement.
{"series": "Reactions of Rh(cod)Cp in the gas: exchange at Rh–Cp", "what_changes": "the other molecule", "about": "These values are gathered from the members' own records, and the series may have further members that aren't given here. A pair of members is compared in the methods that have both. The methods disagree on it if two put it in opposite orders, each by more than any stated margin, and it's otherwise too close to tell if one is within that margin. Signs are counted likewise. A percentage is null where the mean size is within the margin. Agreement between methods doesn't show that they're right.", "quantities": [{"quantity": "the reaction's enthalpy at 298 K, in kJ/mol", "methods_and_checks": ["Single points in def2-TZVPD in PySCF, on ωB97X-D3(BJ) structures (or in a few cases ωB97X-V's) that the learned potential OrbMol-v2 proposed, with harmonic thermal terms. Each is one reaction of free molecules in the gas, which was listed by rule, and the pair may react faster in another way. Against measurements on small molecules, ωB97M-V missed three of our five marks. Its reaction enthalpies are off by 7 kJ/mol on average (8%) in 27 cases with no transition metal, which passed, and by 20 (24%) in 14 with one, which missed. Its 16 rates of abstraction are off threefold on average, which passed. Its 12 other rates are off twentyfold, and their changes between like cases by 106%, which missed. The worst are its only two of transition metals: Ti(NMe2)4 with NH3 is ten million times too slow, for no known reason, and Fe(CO)4 with H2, which changes spin, 20,000 times too fast. Its 20 activation energies are off by 7 kJ/mol (42%), which missed. In that order CCSD(T), which lacks that Ti case, is off by 6%, 16%, elevenfold, eightfold and 21%. Four more cases have no calculated rate. Nearly all the rates are of silanes and germanes, and none is of Mo, W, Ru, Rh or Ir, nor of an exchange between centres, a silylation, an addition to an oxo or a transfer of O."], "members": [{"member": "Rh(cod)Cp + Al(CH3)3 → Rh(CH3)(cod) + Al(CH3)2Cp (cod is 1,5-cyclooctadiene, C8H12) (Cp is cyclopentadienyl, C5H5)", "ωB97M-V": 154.6, "PW6B95-D3(BJ)": 142.5, "PBE0-D3(BJ)": 147.0, "r²SCAN-D4": 145.5}, {"member": "Rh(cod)Cp + AlCl3 → Rh(cod)Cl + AlCpCl2 (cod is 1,5-cyclooctadiene, C8H12) (Cp is cyclopentadienyl, C5H5)", "note": "Its own record has doubts.", "ωB97M-V": 131.1, "PW6B95-D3(BJ)": 115.7, "PBE0-D3(BJ)": 119.3, "r²SCAN-D4": 124.5}, {"member": "Rh(cod)Cp + AlH3 → RhH(cod) + AlH2Cp (cod is 1,5-cyclooctadiene, C8H12) (Cp is cyclopentadienyl, C5H5)", "note": "Its own record has doubts.", "ωB97M-V": 124.0, "PW6B95-D3(BJ)": 113.0, "PBE0-D3(BJ)": 116.4, "r²SCAN-D4": 117.1}, {"member": "Rh(cod)Cp + CH3OH → Rh(CH3O)(cod) + CpH (cod is 1,5-cyclooctadiene, C8H12) (Cp is cyclopentadienyl, C5H5)", "ωB97M-V": 162.0, "PW6B95-D3(BJ)": 159.5, "PBE0-D3(BJ)": 159.0, "r²SCAN-D4": 145.5}, {"member": "Rh(cod)Cp + HBr → Rh(cod)Br + CpH (cod is 1,5-cyclooctadiene, C8H12) (Cp is cyclopentadienyl, C5H5)", "ωB97M-V": 63.0, "PW6B95-D3(BJ)": 57.0, "PBE0-D3(BJ)": 55.9, "r²SCAN-D4": 57.9}, {"member": "Rh(cod)Cp + HCOOH → Rh(HCOO)(cod) + CpH (cod is 1,5-cyclooctadiene, C8H12) (Cp is cyclopentadienyl, C5H5)", "note": "Its own record has doubts.", "ωB97M-V": 67.7, "PW6B95-D3(BJ)": 69.6, "PBE0-D3(BJ)": 73.9, "r²SCAN-D4": 61.4}, {"member": "Rh(cod)Cp + HCl → Rh(cod)Cl + CpH (cod is 1,5-cyclooctadiene, C8H12) (Cp is cyclopentadienyl, C5H5)", "ωB97M-V": 80.0, "PW6B95-D3(BJ)": 74.9, "PBE0-D3(BJ)": 74.4, "r²SCAN-D4": 73.4}, {"member": "Rh(cod)Cp + HI → Rh(cod)I + CpH (cod is 1,5-cyclooctadiene, C8H12) (Cp is cyclopentadienyl, C5H5)", "ωB97M-V": 56.3, "PW6B95-D3(BJ)": 48.0, "PBE0-D3(BJ)": 46.1, "r²SCAN-D4": 50.5}, {"member": "Rh(cod)Cp + N2H4 → Rh(NH2NH)(cod) + CpH (cod is 1,5-cyclooctadiene, C8H12) (Cp is cyclopentadienyl, C5H5)", "ωB97M-V": 131.7, "PW6B95-D3(BJ)": 129.6, "PBE0-D3(BJ)": 128.0, "r²SCAN-D4": 115.7}, {"member": "Rh(cod)Cp + PH3 → Rh(PH2)(cod) + CpH (cod is 1,5-cyclooctadiene, C8H12) (Cp is cyclopentadienyl, C5H5)", "ωB97M-V": 156.4, "PW6B95-D3(BJ)": 146.5, "PBE0-D3(BJ)": 140.7, "r²SCAN-D4": 140.1}, {"member": "Rh(cod)Cp + SiH4 → Rh(SiH3)(cod) + CpH (cod is 1,5-cyclooctadiene, C8H12) (Cp is cyclopentadienyl, C5H5)", "note": "Its own record has doubts.", "ωB97M-V": 174.6, "PW6B95-D3(BJ)": 169.1, "PBE0-D3(BJ)": 164.6, "r²SCAN-D4": 170.1}], "agreement": {"margin": 4.0, "all methods": {"on_each_member's_sign": {"agree": 11, "disagree": 0}, "on_each_pair's_order": {"agree": 48, "disagree": 1, "too_close_to_tell": 6}}, "PW6B95-D3(BJ) against ωB97M-V": {"on_each_member's_sign": {"agree": 11, "disagree": 0}, "on_each_pair's_order": {"agree": 52, "disagree": 0, "too_close_to_tell": 3}, "mean_difference": -6.91, "mean_absolute_difference_as_percent_of_the_mean_size": 6.1, "mean_absolute_difference_in_changes_between_members_as_percent_of_their_mean_size": 11.7}, "PBE0-D3(BJ) against ωB97M-V": {"on_each_member's_sign": {"agree": 11, "disagree": 0}, "on_each_pair's_order": {"agree": 51, "disagree": 0, "too_close_to_tell": 4}, "mean_difference": -6.92, "mean_absolute_difference_as_percent_of_the_mean_size": 6.8, "mean_absolute_difference_in_changes_between_members_as_percent_of_their_mean_size": 12.3}, "r²SCAN-D4 against ωB97M-V": {"on_each_member's_sign": {"agree": 11, "disagree": 0}, "on_each_pair's_order": {"agree": 50, "disagree": 0, "too_close_to_tell": 5}, "mean_difference": -9.06, "mean_absolute_difference_as_percent_of_the_mean_size": 7.7, "mean_absolute_difference_in_changes_between_members_as_percent_of_their_mean_size": 10.0}}}, {"quantity": "the enthalpy of the fastest path's highest saddle over the free reactants at 298 K, in kJ/mol", "methods_and_checks": ["Single points in def2-TZVPD in PySCF, on ωB97X-D3(BJ) structures (or in a few cases ωB97X-V's) that the learned potential OrbMol-v2 proposed, with harmonic thermal terms. Each is one reaction of free molecules in the gas, which was listed by rule, and the pair may react faster in another way. Against measurements on small molecules, ωB97M-V missed three of our five marks. Its reaction enthalpies are off by 7 kJ/mol on average (8%) in 27 cases with no transition metal, which passed, and by 20 (24%) in 14 with one, which missed. Its 16 rates of abstraction are off threefold on average, which passed. Its 12 other rates are off twentyfold, and their changes between like cases by 106%, which missed. The worst are its only two of transition metals: Ti(NMe2)4 with NH3 is ten million times too slow, for no known reason, and Fe(CO)4 with H2, which changes spin, 20,000 times too fast. Its 20 activation energies are off by 7 kJ/mol (42%), which missed. In that order CCSD(T), which lacks that Ti case, is off by 6%, 16%, elevenfold, eightfold and 21%. Four more cases have no calculated rate. Nearly all the rates are of silanes and germanes, and none is of Mo, W, Ru, Rh or Ir, nor of an exchange between centres, a silylation, an addition to an oxo or a transfer of O."], "members": [{"member": "Rh(cod)Cp + Al(CH3)3 → Rh(CH3)(cod) + Al(CH3)2Cp (cod is 1,5-cyclooctadiene, C8H12) (Cp is cyclopentadienyl, C5H5)", "ωB97M-V": 64.6, "PW6B95-D3(BJ)": 50.0, "PBE0-D3(BJ)": 59.1, "r²SCAN-D4": 52.6}, {"member": "Rh(cod)Cp + AlCl3 → Rh(cod)Cl + AlCpCl2 (cod is 1,5-cyclooctadiene, C8H12) (Cp is cyclopentadienyl, C5H5)", "note": "Its own record has doubts.", "ωB97M-V": -13.0, "PW6B95-D3(BJ)": -17.7, "PBE0-D3(BJ)": -23.4, "r²SCAN-D4": -27.0}, {"member": "Rh(cod)Cp + AlH3 → RhH(cod) + AlH2Cp (cod is 1,5-cyclooctadiene, C8H12) (Cp is cyclopentadienyl, C5H5)", "note": "Its own record has doubts.", "ωB97M-V": 9.2, "PW6B95-D3(BJ)": -0.3, "PBE0-D3(BJ)": -0.1, "r²SCAN-D4": -3.4}, {"member": "Rh(cod)Cp + CH3OH → Rh(CH3O)(cod) + CpH (cod is 1,5-cyclooctadiene, C8H12) (Cp is cyclopentadienyl, C5H5)", "ωB97M-V": 113.7, "PW6B95-D3(BJ)": 113.3, "PBE0-D3(BJ)": 103.3, "r²SCAN-D4": 82.1}, {"member": "Rh(cod)Cp + HBr → Rh(cod)Br + CpH (cod is 1,5-cyclooctadiene, C8H12) (Cp is cyclopentadienyl, C5H5)", "ωB97M-V": 60.0, "PW6B95-D3(BJ)": 51.2, "PBE0-D3(BJ)": 42.2, "r²SCAN-D4": 34.2}, {"member": "Rh(cod)Cp + HCOOH → Rh(HCOO)(cod) + CpH (cod is 1,5-cyclooctadiene, C8H12) (Cp is cyclopentadienyl, C5H5)", "note": "Its own record has doubts.", "ωB97M-V": 102.7, "PW6B95-D3(BJ)": 102.0, "PBE0-D3(BJ)": 91.1, "r²SCAN-D4": 71.8}, {"member": "Rh(cod)Cp + HCl → Rh(cod)Cl + CpH (cod is 1,5-cyclooctadiene, C8H12) (Cp is cyclopentadienyl, C5H5)", "ωB97M-V": 83.2, "PW6B95-D3(BJ)": 75.5, "PBE0-D3(BJ)": 70.6, "r²SCAN-D4": 60.5}, {"member": "Rh(cod)Cp + HI → Rh(cod)I + CpH (cod is 1,5-cyclooctadiene, C8H12) (Cp is cyclopentadienyl, C5H5)", "ωB97M-V": 53.2, "PW6B95-D3(BJ)": 42.3, "PBE0-D3(BJ)": 30.1, "r²SCAN-D4": 24.8}, {"member": "Rh(cod)Cp + N2H4 → Rh(NH2NH)(cod) + CpH (cod is 1,5-cyclooctadiene, C8H12) (Cp is cyclopentadienyl, C5H5)", "ωB97M-V": 133.3, "PW6B95-D3(BJ)": 129.5, "PBE0-D3(BJ)": 115.3, "r²SCAN-D4": 92.1}, {"member": "Rh(cod)Cp + PH3 → Rh(PH2)(cod) + CpH (cod is 1,5-cyclooctadiene, C8H12) (Cp is cyclopentadienyl, C5H5)", "ωB97M-V": 125.6, "PW6B95-D3(BJ)": 111.8, "PBE0-D3(BJ)": 90.0, "r²SCAN-D4": 82.7}, {"member": "Rh(cod)Cp + SiH4 → Rh(SiH3)(cod) + CpH (cod is 1,5-cyclooctadiene, C8H12) (Cp is cyclopentadienyl, C5H5)", "note": "Its own record has doubts.", "ωB97M-V": 143.7, "PW6B95-D3(BJ)": 134.7, "PBE0-D3(BJ)": 123.8, "r²SCAN-D4": 115.2}], "agreement": {"margin": 4.0, "all methods": {"on_each_member's_sign": {"agree": 10, "disagree": 0, "too_close_to_tell": 1}, "on_each_pair's_order": {"agree": 52, "disagree": 1, "too_close_to_tell": 2}}, "PW6B95-D3(BJ) against ωB97M-V": {"on_each_member's_sign": {"agree": 10, "disagree": 0, "too_close_to_tell": 1}, "on_each_pair's_order": {"agree": 53, "disagree": 0, "too_close_to_tell": 2}, "mean_difference": -7.63, "mean_absolute_difference_as_percent_of_the_mean_size": 9.3, "mean_absolute_difference_in_changes_between_members_as_percent_of_their_mean_size": 9.5}, "PBE0-D3(BJ) against ωB97M-V": {"on_each_member's_sign": {"agree": 10, "disagree": 0, "too_close_to_tell": 1}, "on_each_pair's_order": {"agree": 53, "disagree": 1, "too_close_to_tell": 1}, "mean_difference": -15.8, "mean_absolute_difference_as_percent_of_the_mean_size": 19.3, "mean_absolute_difference_in_changes_between_members_as_percent_of_their_mean_size": 15.6}, "r²SCAN-D4 against ωB97M-V": {"on_each_member's_sign": {"agree": 10, "disagree": 0, "too_close_to_tell": 1}, "on_each_pair's_order": {"agree": 54, "disagree": 0, "too_close_to_tell": 1}, "mean_difference": -26.4, "mean_absolute_difference_as_percent_of_the_mean_size": 32.2, "mean_absolute_difference_in_changes_between_members_as_percent_of_their_mean_size": 20.7}}}]}